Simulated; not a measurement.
{"formula": "Fr2TlAuCl6", "space_group": "Fm-3m", "property": "plasma frequency and Fermi velocity", "method": {"name": "r²SCAN+rVV10", "program": "The DFT code and BoltzTraP2 26.3.1", "known_error": "In our tests on 28 metals, its plasma frequencies missed the measured ones by 13% in the median and were mostly too high, most of all in the magnets Fe and FeSn, at 1.7 and 2.6 times the measured."}, "notes": ["BoltzTraP2 interpolated the bands from 172 irreducible k-points. The sums over the Fermi surface are at 300 K, without spin–orbit coupling. The plasma frequency is Drude's, unscreened. All electrons are taken to have one mean free path λ, which isn't calculated. Correlations that make electrons heavier are left out.", "The remaining notes are on the crystal's structure and ground state.", "Nearly all the compounds of Fr from which the hull is built are copies of like elements' compounds, so a missing competing phase is likelier than usual."], "caution": "The crystal's structure or ground state is in some doubt; see the notes after the results.", "structure": {"cell": {"a": 10.574}, "sites": [["Fr", "8c", 0.25, 0.25, 0.25], ["Tl", "4a", 0, 0, 0], ["Au", "4b", 0.5, 0.5, 0.5], ["Cl", "24e", 0.2549, 0, 0]], "relaxed_in": "r²SCAN+rVV10", "starting_structure": "a guess, made by putting other elements into another crystal's structure, with its cell estimated from like compounds, by learned potentials and a fit to DFT's volumes"}, "values": {"plasma_frequency_eV": 1.86, "rms_fermi_velocity_1e5_m_per_s": 3.57, "resistivity_times_mean_free_path_1e-16_ohm_m2": 57.8}, "ground_state": {"method": "r²SCAN+rVV10", "program": "dft", "energy_above_hull_meV_per_atom": 49, "magnetic_order": "none"}, "notes_on_the_results": {"notes": ["On their own k-mesh, these sums have 0.31 states per eV and atom at the Fermi level.", "The remaining notes are on the crystal's structure and ground state.", "In our runs, under 1% of the halogen-rich crystals that began from a measured structure were metals without moments. So the real crystal may distort, split its valences or take moments, and have a gap, though HSE06 seldom opened one in such a metal's own structure."]}, "run_times": {"this_property": ["r²SCAN+rVV10 single point with band energies (10 atoms, 6×6×6 k-mesh, bands at 20 k-points): 42 s on 4 vCPUs (Intel Xeon).", "r²SCAN+rVV10 single point with band energies, 6 runs (10 atoms, 6×6×6 k-mesh): from 11 s (bands at 35 k-points) to 42 s (bands at 320 k-points) on 16 vCPUs (Intel Xeon), summing to 2.8 min.", "BoltzTraP2, band interpolation and Boltzmann transport, 4 runs (10 atoms): from 3 s (3 bands, 35 irreducible k-points) to 4 s (3 bands, 172 irreducible k-points) on 4 vCPUs (Intel Xeon), summing to 14 s.", "Together these used 49 vCPU-minutes."]}}